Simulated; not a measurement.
{"property": "segregation of a dopant, solute or vacancy to a planar fault", "host": "Au", "host_structure": "fcc", "fault": "top of the slip by 1/6[1 1 -2] on (1 1 1)", "guest": "Sn on a site of Au", "series": ["Guests on sites of Au at the top of the slip by 1/6[1 1 -2] on (1 1 1) in fcc Au"], "definition": "A segregation energy is that of the cell with the guest at a site, less that with it at the reference, 10.8 Å from the fault's middle. A negative one means that the fault binds the guest. The crystal has slipped by 0.55 of the vector, where its energy is highest, so a negative one lowers the barrier to slip.", "method": "r²SCAN, with plane waves and PAW, in a fixed periodic cell of 108 sites, in which the faults lie 22 Å apart and the guest 10.1 Å from its images. The learned potential PET-MAD, which knows no charge, relaxed 15 starts, with the guest or its neighbours pushed off each site. r²SCAN relaxed every atom, from each ideal site, keeping each start's symmetry, with each atomic plane's centre held sideways. The plane waves faded out smoothly about a cutoff of 420 eV, with Gaussian smearing of 0.2 eV, and energies are taken to zero width. It was relaxed on 4×4×1 k-points, and its energy is on 6×6×2. The DFT code's search for lower electronic states ran on each final structure, on the coarser mesh, and included magnetic ones. PBEsol and RPBE repeated the main sites as single points on r²SCAN's structures, at 330 and 330 eV. The structures were scaled by 0.990 for PBEsol and 1.018 for RPBE, which brings the pure host to that functional's own volume. There is no spin–orbit coupling, and no vibration or temperature. Neighbours are listed out to 3.56 Å, or to 1.22 times the nearest one's distance if that is more.", "known_errors": "These segregation energies haven't been checked against measurements. Wider or longer cells, or denser k-meshes, moved the energies of ten substitutional solutes in nonmagnetic elemental metals by 0.005 eV (5%) on average, and at most by 0.02. Larger cells weren't tried in compounds. A search with three times the starts and no symmetry changed one of 13 cases drawn at random, none of them an interstitial, by over 0.01 eV. That was Ni in TiN, by 0.06, which can leave its site in several directions. A metal's expansion is an estimate, corrected by the finer mesh's stress and a guessed stiffness, and can differ by 0.05 Å from its relaxed structure's.", "segregation_energy_on_the_site_nearest_the_fault's_middle_eV": {"r2SCAN": -0.086, "PBEsol": -0.112, "RPBE": -0.077}, "agreement": "The methods agree on the sign. They span 0.035, or 38% of their mean size.", "sites": [{"height_ang": -1.23, "segregation_energy_eV": {"r2SCAN": -0.086, "PBEsol": -0.112, "RPBE": -0.077}, "r2SCAN": {"without_the_guest": {"neighbours_ang": "2 Au at 2.857, 6 Au at 2.916, 3 Au at 2.924, 1 Au at 3.462", "bader_charge_e": 0.0}, "neighbours_ang": "2 Au at 2.872, 2 Au at 2.930, 2 Au at 2.940, 1 Au at 2.945, 2 Au at 2.951, 2 Au at 2.968, 1 Au at 3.489", "move_off_the_site_ang": 0.02, "bader_charge_e": 0.89, "segregation_on_the_coarser_mesh_eV": -0.102}}, {"height_ang": -3.62, "segregation_energy_eV": {"r2SCAN": -0.024, "PBEsol": -0.043, "RPBE": -0.022}, "r2SCAN": {"without_the_guest": {"neighbours_ang": "9 Au at 2.916, 3 Au at 2.924", "bader_charge_e": 0.0}, "neighbours_ang": "4 Au at 2.934, 2 Au at 2.940, 3 Au at 2.951, 3 Au at 2.958", "move_off_the_site_ang": 0.01, "bader_charge_e": 0.9, "segregation_on_the_coarser_mesh_eV": -0.033}}, {"height_ang": -6.0, "segregation_energy_eV": {"r2SCAN": 0.0}, "r2SCAN": {"without_the_guest": {"neighbours_ang": "12 Au at 2.916", "bader_charge_e": 0.0}, "neighbours_ang": "6 Au at 2.936, 6 Au at 2.951", "move_off_the_site_ang": 0.0, "bader_charge_e": 0.9, "segregation_on_the_coarser_mesh_eV": -0.001}}, {"height_ang": -8.38, "segregation_energy_eV": {"r2SCAN": 0.004}, "r2SCAN": {"without_the_guest": {"neighbours_ang": "12 Au at 2.916", "bader_charge_e": 0.0}, "neighbours_ang": "6 Au at 2.936, 6 Au at 2.948", "move_off_the_site_ang": 0.0, "bader_charge_e": 0.9, "segregation_on_the_coarser_mesh_eV": 0.01}}, {"height_ang": -10.76, "role": "the reference", "stands_at_eV": 0.0, "r2SCAN": {"without_the_guest": {"neighbours_ang": "12 Au at 2.917", "bader_charge_e": 0.0}, "neighbours_ang": "6 Au at 2.936, 6 Au at 2.949", "move_off_the_site_ang": 0.0, "bader_charge_e": 0.9}}], "change_in_the_fault's_energy_for_each_percent_of_those_sites_mJ_per_m2": {"about": "It's an estimate for dilute guests spread at random, with no segregation. One part sums the energies on the 6 atomic planes of Au nearest the fault, and is uncertain by about 0.7, from the reference alone. The other is from the fault's own stress, as each per cent changes the lattice by +0.096%, taken as alike along all axes.", "r2SCAN": -2.5, "its_parts": {"from_the_sites": -4.8, "from_the_lattice": 2.4}}, "relaxation_volume_at_the_reference_from_the_cell's_pressure_r2SCAN_ang3": 5.0, "clean_fault_r2SCAN": {"energy_mJ_per_m2": 76.1, "expansion_along_the_normal_ang": 0.09, "volume_for_each_site_ang3": 17.62}, "perfect_crystal_r2SCAN": {"space_group": "Fm-3m (225)", "unstrained_cell_to_which_the_indices_refer": {"a_ang": 4.124, "b_ang": 4.124, "c_ang": 4.124, "alpha": 90.0, "beta": 90.0, "gamma": 90.0}, "bulk_modulus_at_fixed_shape_and_sites_GPa": 154}, "structures_r2SCAN": {"about": "The atoms are those nearest the guest, in Å from it, with z along the fault's normal.", "cell_ang": [[8.749, -5.051, 0.0], [0.0, 10.103, 0.0], [0.802, 0.463, 21.524]], "at_a_height_of_-1.23_ang": ["Sn 0.000 0.000 0.000", "Au 0.814 -1.218 2.470", "Au -0.648 1.314 2.470", "Au 1.480 -2.529 -0.010", "Au -1.450 2.546 -0.010", "Au -1.478 -2.542 -0.012", "Au -2.940 -0.009 -0.012", "Au -1.458 -0.842 -2.416", "Au 1.483 2.551 -0.018", "Au 2.951 0.009 -0.018", "Au 1.481 -0.841 -2.431", "Au 0.013 1.703 -2.431", "Au -2.129 -1.229 2.476", "Au 2.291 1.322 2.465", "Au 0.007 -3.359 -2.413", "Au -2.906 1.686 -2.413", "Au 2.925 1.689 -2.421", "Au -0.650 -3.741 2.448", "Au -3.565 1.308 2.448", "Au 3.731 -1.217 2.448", "Au 0.812 3.840 2.448", "Au -0.651 -0.376 4.849", "Au 2.268 -3.741 2.452", "Au -2.106 3.835 2.452", "Au 0.013 -5.038 -0.013", "Au -4.357 2.531 -0.013", "Au -4.373 -2.525 -0.018", "Au -4.377 -0.841 -2.419", "Au -2.917 -3.370 -2.419", "Au 2.929 -3.364 -2.412"], "at_the_reference": ["Sn 0.000 0.000 0.000", "Au 1.468 2.542 0.001", "Au 2.936 0.000 0.001", "Au -1.468 -2.542 -0.001", "Au 1.468 -2.543 0.000", "Au -2.936 0.000 -0.001", "Au -1.468 2.543 0.000", "Au 1.469 0.848 2.412", "Au -1.469 -0.848 -2.412", "Au 0.000 -1.697 2.411", "Au 1.470 -0.849 -2.411", "Au -1.470 0.849 2.411", "Au 0.000 1.697 -2.411", "Au 0.000 -3.372 -2.397", "Au 2.920 -1.686 2.397", "Au -2.920 1.686 -2.397", "Au 0.000 3.372 2.397", "Au 2.920 1.686 -2.398", "Au -2.920 -1.686 2.398", "Au -4.375 -2.526 0.000", "Au 0.000 -5.051 0.000", "Au -4.375 2.526 0.000", "Au 1.459 -4.215 2.393", "Au 2.921 -3.371 -2.393", "Au -2.921 3.371 2.393", "Au -1.459 4.215 -2.393", "Au 2.921 3.371 2.393", "Au -4.380 -0.844 -2.393", "Au 4.380 0.844 2.393", "Au -2.921 -3.371 -2.393"]}, "run_times": ["r²SCAN relaxation of the perfect crystal, in the DFT code (1 atoms): 12 s on 8 vCPUs (AMD EPYC).", "r²SCAN single points of the perfect crystal, in the DFT code (9 atoms): 137 s on 8 vCPUs (AMD EPYC).", "r²SCAN relaxations and single points along a slip, in the DFT code, 2 runs (9 atoms): 99 to 1,285 s each on 16 vCPUs (AMD EPYC).", "a search of a guest's sites and forms on the learned potential PET-MAD (108 atoms): 47 s on 16 vCPUs (Intel Xeon).", "r²SCAN runs of the wide cell without a guest, in the DFT code, 2 runs (108 atoms): 83 to 742 s each on 16 vCPUs (AMD EPYC).", "r²SCAN relaxation and single point of a guest at one site, in the DFT code, 5 runs (108 atoms): 1,136 to 7,074 s each on 16 vCPUs (AMD EPYC, Intel Xeon).", "PBEsol search for the perfect crystal's volume, in the DFT code (1 atoms): 5 s on 8 vCPUs (AMD EPYC).", "PBEsol single points on r²SCAN's structures, in the DFT code, 3 runs (108 atoms): 519 to 606 s each on 16 vCPUs (AMD EPYC).", "RPBE search for the perfect crystal's volume, in the DFT code (1 atoms): 5 s on 8 vCPUs (AMD EPYC).", "RPBE single points on r²SCAN's structures, in the DFT code, 3 runs (108 atoms): 485 to 1,219 s each on 16 vCPUs (AMD EPYC, AMD EPYC 9755, Intel Xeon)."]}